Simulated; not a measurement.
{"formula": "Fr2PdH6", "space_group": "Fm-3m", "property": "orbital make-up of the electronic states", "method": {"name": "r²SCAN, with Löwdin's projections of the states", "program": "our DFT code", "known_error": "In our tests on 61 crystals, our DFT code and VASP agreed within 0.05 eV on a centre and 1 point on a share nine times in ten, but another choice of orbitals often changes a share by 10 to 60% of itself, and typically moves a centre by 0.1 eV, or by 0.3 for an early metal's d and 0.7 for a metal's p."}, "notes": ["Our DFT code projects the states on free atoms' orbitals, made orthogonal by Löwdin's method, and our own script averages over energy, so counts and shares are approximate.", "A shell's centre is the mean energy of the middle 80% of its filled states, over all its element's atoms, and its marks are the means around their 10% and 90% points. Its count includes its share of the bonds, so a formally empty shell has one too.", "Energies are from the valence-band top, and states are counted down to −12 eV. A shell may have gaps between its marks, so its centre is a mean and needn't be a level. Weight in a distant band can pull a mark far out, and the centre too.", "The shares of the highest filled and the lowest empty state are means over any states that are degenerate with them. Those within 0.3 eV can differ, since a flatter band nearby can outweigh that state.", "The values leave out spin–orbit coupling.", "The remaining notes are on the crystal's structure and ground state.", "Nearly all the compounds of Fr from which the hull is built are copies of like elements' compounds, so a missing competing phase is likelier than usual.", "The gap in r²SCAN is typically 20 to 30% too narrow, by our tests."], "caution": "Some of these results are doubtful; see the notes after them.", "values": {"filled_shells": {"Pd 4d": {"electrons_per_atom": 9.0, "centre_eV": -2.11, "lower_mark_eV": -4.0, "upper_mark_eV": -1.3}, "H 1s": {"electrons_per_atom": 1.3, "centre_eV": -1.24, "lower_mark_eV": -4.4, "upper_mark_eV": -0.1}}, "shares_within_0.3_eV_of_the_valence_band_top_percent": {"H 1s": 91, "the rest": 9}, "shares_within_0.3_eV_of_the_conduction_band_bottom_percent": {"H 1s": 47, "Pd 4d": 13, "the rest": 41}, "shares_of_the_highest_filled_state_percent": {"H 1s": 93, "the rest": 7}, "shares_of_the_lowest_empty_state_percent": {"H 1s": 48, "Pd 4d": 13, "the rest": 39}}, "structure": {"cell": {"a": 9.179}, "sites": [["Fr", "8c", 0.25, 0.25, 0.25], ["Pd", "4a", 0, 0, 0], ["H", "24e", 0.1776, 0, 0]], "relaxed_in": "r²SCAN", "starting_structure": "a guess, made by putting other elements into another crystal's structure, with its cell estimated from like compounds, by learned potentials and a fit to DFT's volumes"}, "ground_state": {"method": "r²SCAN", "program": "our DFT code", "energy_above_hull_meV_per_atom": 0, "magnetic_order": "none"}, "notes_on_the_results": {"notes": ["The rest of the states lies in shells that aren't named, such as most elements' outer s, or in no orbital, as between the atoms. At the conduction-band bottom it is so large that the named shells are a poor description. Most metals' empty p shells aren't projected on, so their neighbours' counts and shares take in part of that weight."]}, "run_times": {"this_property": ["Our DFT code, r²SCAN single point with density of states (9 atoms, 5×5×5 k-mesh, 11×11×11 k-mesh for the density of states): 3 s on 16 vCPUs (AMD EPYC)."]}}